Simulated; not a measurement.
{"formula": "Ba3Rh2Au2", "space_group": "C2/m", "property": "orbital make-up of the electronic states", "method": {"name": "r²SCAN, with Löwdin's projections of the states", "program": "our DFT code", "known_error": "In our tests on 61 crystals, our DFT code and VASP agreed within 0.05 eV on a centre and 1 point on a share nine times in ten, but another choice of orbitals often changes a share by 10 to 60% of itself, and typically moves a centre by 0.1 eV, or by 0.3 for an early metal's d and 0.7 for a metal's p."}, "notes": ["Our DFT code projects the states on free atoms' orbitals, made orthogonal by Löwdin's method, and our own script averages over energy, so counts and shares are approximate.", "A shell's centre is the mean energy of the middle 80% of its filled states, over all its element's atoms, and its marks are the means around their 10% and 90% points. Its count includes its share of the bonds, so a formally empty shell has one too.", "Energies are from the Fermi level, and states are counted down to −12 eV, or −17 for Ba 5p. A shell may have gaps between its marks, so its centre is a mean and needn't be a level. Weight in a distant band can pull a mark far out, and the centre too.", "Densities of states are of both spins, and are converged to about 5%, except beside narrow peaks and in dips. Those at the Fermi level are averaged over about 0.1 eV, so beside a steep edge they take in its tail.", "The rest of the states lies in shells that aren't named, such as most elements' outer s, or in no orbital, as between the atoms. Most metals' empty p shells aren't projected on, so their neighbours' counts and shares take in part of that weight.", "The empty d shell of Ba is projected on for the shares, and not for the counts.", "The d shell of Ba is wide enough to take in part of the neighbours' states, so its weight at the Fermi level can be too high.", "These states are calculated without spin–orbit coupling, which would split Au 5d and Ba 5p."], "caution": "The crystal's structure or ground state is in some doubt; see the notes after the results.", "structure": {"cell": {"a": 11.98, "b": 4.454, "c": 8.702, "beta": 115.21}, "sites": [["Ba", "2a", 0, 0, 0], ["Ba", "4i", 0.1835, 0, 0.6525], ["Rh", "4i", 0.2913, 0, 0.0508], ["Au", "4i", 0.4766, 0, 0.6774]], "relaxed_in": "r²SCAN", "starting_structure": "a guess, made by putting other elements into another crystal's structure, and relaxing or resizing it with learned potentials"}, "values": {"filled_shells": {"Ba 5p": {"electrons_per_atom": 6.0, "centre_eV": -13.83, "lower_mark_eV": -14.1, "upper_mark_eV": -13.6}, "Rh 4d": {"electrons_per_atom": 8.6, "centre_eV": -2.15, "lower_mark_eV": -3.9, "upper_mark_eV": -0.7}, "Au 5d": {"electrons_per_atom": 9.8, "centre_eV": -4.43, "lower_mark_eV": -4.8, "upper_mark_eV": -3.8}}, "states_at_the_fermi_level_per_eV_per_atom": 0.39, "mean_states_per_eV_per_atom_in_ranges_from_the_fermi_level": {"−1.5 to 0 eV": 0.83, "−0.3 to 0 eV": 0.48, "0 to 0.3 eV": 0.56, "0 to 1.5 eV": 0.68}, "shares_at_the_fermi_level_percent": {"Rh 4d": 40, "Ba 5d": 30, "Au 5d": 2, "the rest": 28}, "states_at_the_fermi_level_per_eV_per_atom_of_its_element": {"Ba 5d": 0.27, "Rh 4d": 0.55, "Au 5d": 0.023}}, "ground_state": {"method": "r²SCAN", "program": "our DFT code", "energy_above_hull_meV_per_atom": 13, "magnetic_order": "antiferromagnetic", "kind_of_order_is_decided_in_this_method": false}, "notes_on_the_results": {"notes": ["Within 1.5 eV of the Fermi level the density of states, per eV and atom and averaged over about 0.1 eV, is highest (1.44) at the lower end of that range. Within 1.5 eV of the Fermi level it is lowest (0.38) at +0.05 eV.", "The remaining notes are on the crystal's structure and ground state.", "The magnetic order is undecided, since the lowest states are too close to rank with confidence. DFT often gives a metal weak moments that the real one lacks, so this one's may not be real."]}, "run_times": {"this_property": ["Our DFT code, r²SCAN single point with density of states, 2 runs (14 atoms, 160 k-points, 720-point k-mesh for the density of states, spin-polarised): 82 to 98 s each on 16 vCPUs (AMD EPYC).", "Of these, the runs added for the analysis of the shells (methods run: r²SCAN) used 22 vCPU-minutes.", "Of these, the runs added for the analysis of the Fermi level (methods run: r²SCAN) used 26 vCPU-minutes.", "A calculation may also rest on runs that weren't added for it."]}}